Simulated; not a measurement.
{"material": "amorphous Si₆₄La₃₆ oxide", "family": "silicate, aluminate and oxynitride glasses", "design": {"Al": 0, "Mg": 0, "Sr": 0, "La": 36, "Y": 0, "Sc": 0, "Ta": 0, "Ti": 0, "nitrogen": 0}, "nominal_atomic_percent": {"Si": 22.7, "La": 12.77, "O": 64.54}, "method": "One small cell of this glass, which a learned potential quenched from the melt. r²SCAN in the DFT code relaxed the atoms without spin, in a cell whose volume the potential had set, and HSE06 was run on the result. A gap lies between a cell's highest filled and lowest empty levels at Γ, so tail and defect states count. The formation energy is from the elements' crystals and O₂ and N₂ molecules, with no correction. The quench is many orders of magnitude faster than any real melt's, and the glass has no hydrogen or pores, so a deposited film may be denser or lighter. This composition may crystallise or unmix when it is really melted.", "check_against_measurements": "None of these values has been checked against measurements.", "atoms_in_the_cell": {"La": 10, "O": 51, "Si": 18}, "shows_crystalline_order": false, "formation_energy_ev_per_atom": -3.206, "r2scan_gap_ev": 4.577, "hse06_gap_ev": 5.831, "relaxation": {"converged": true, "steps": 7, "energy_change_ev": -0.13, "largest_force_left_ev_per_angstrom": 0.057}, "structure_from_the_learned_potential": {"cubic_cell_side_angstrom": 10.556, "positions_angstrom": {"La": [[4.484, 10.326, 2.093], [7.178, 5.214, 4.101], [1.146, 4.74, 8.917], [1.333, 7.759, 4.024], [0.897, 2.141, 0.992], [6.972, 0.485, 9.133], [3.971, 1.971, 6.631], [1.137, 8.838, 10.483], [0.169, 0.773, 7.791], [3.848, 5.976, 6.131]], "O": [[7.706, 8.837, 5.622], [6.618, 0.621, 6.31], [5.706, 7.741, 2.008], [3.393, 6.009, 9.848], [7.892, 7.109, 7.703], [3.172, 1.341, 0.4], [10.051, 7.912, 6.495], [8.687, 9.699, 7.937], [8.08, 7.71, 0.869], [9.97, 3.612, 10.234], [7.335, 2.88, 10.533], [1.285, 1.131, 5.636], [7.955, 4.603, 8.7], [2.973, 8.227, 5.705], [0.042, 4.026, 4.892], [0.459, 0.422, 10.122], [1.235, 9.042, 8.037], [8.693, 6.832, 3.335], [5.357, 8.938, 6.611], [4.212, 5.557, 1.746], [6.123, 2.91, 5.2], [5.898, 1.543, 1.745], [5.731, 7.237, 9.989], [2.65, 2.715, 8.689], [3.475, 8.603, 0.038], [7.875, 0.956, 4.103], [5.026, 6.287, 4.083], [3.356, 10.485, 7.241], [6.319, 9.632, 0.306], [2.727, 3.812, 5.789], [8.642, 5.011, 6.252], [8.679, 1.935, 8.644], [0.06, 7.959, 1.888], [4.427, 3.66, 10.461], [0.026, 3.391, 7.423], [8.679, 2.426, 5.942], [6.113, 5.404, 6.756], [2.309, 0.141, 3.262], [8.558, 1.405, 1.63], [3.827, 7.807, 8.109], [5.543, 9.945, 4.161], [7.443, 3.682, 2.524], [3.224, 7.872, 2.765], [0.211, 6.992, 9.121], [10.436, 0.964, 3.274], [2.012, 5.555, 4.079], [4.993, 1.678, 8.83], [8.736, 9.496, 2.718], [2.01, 4.291, 0.643], [1.55, 6.352, 7.05], [1.767, 2.735, 3.542]], "Si": [[7.556, 5.541, 7.434], [0.659, 7.577, 7.652], [8.539, 8.412, 6.969], [3.735, 8.981, 6.916], [9.008, 7.938, 2.225], [8.888, 0.515, 2.948], [3.809, 2.279, 9.795], [4.14, 7.48, 9.67], [7.278, 1.823, 5.343], [4.468, 6.875, 2.675], [9.659, 3.707, 6.165], [6.296, 9.688, 5.528], [1.361, 1.163, 4.045], [6.513, 8.071, 0.619], [7.2, 2.435, 1.558], [3.515, 4.85, 0.494], [8.544, 3.304, 9.517], [1.658, 4.056, 4.566]]}}, "structure_relaxed_by_dft": {"cubic_cell_side_angstrom": 10.556, "positions_angstrom": {"La": [[4.498, 10.374, 2.088], [7.181, 5.214, 4.087], [1.08, 4.77, 8.934], [1.312, 7.722, 4.052], [0.933, 2.139, 1.007], [6.937, 0.415, 9.063], [3.979, 1.944, 6.608], [1.108, 8.818, 10.477], [0.178, 0.766, 7.813], [3.864, 5.964, 6.138]], "O": [[7.728, 8.839, 5.583], [6.647, 0.633, 6.314], [5.671, 7.754, 2.027], [3.372, 6.019, 9.825], [7.914, 7.091, 7.658], [3.186, 1.388, 0.404], [10.073, 7.902, 6.441], [8.705, 9.663, 7.911], [8.058, 7.687, 0.91], [9.972, 3.536, 10.228], [7.323, 2.876, 10.537], [1.345, 1.08, 5.628], [8.004, 4.585, 8.7], [3.064, 8.218, 5.694], [0.037, 4.06, 4.916], [0.484, 0.426, 10.112], [1.191, 9.063, 8.035], [8.682, 6.868, 3.392], [5.446, 8.957, 6.677], [4.201, 5.575, 1.734], [6.124, 2.92, 5.203], [5.902, 1.579, 1.783], [5.731, 7.258, 10.001], [2.649, 2.724, 8.674], [3.458, 8.604, 0.023], [7.813, 0.973, 4.073], [5.026, 6.277, 4.085], [3.396, 10.461, 7.249], [6.336, 9.644, 0.341], [2.713, 3.819, 5.807], [8.604, 4.989, 6.238], [8.637, 1.889, 8.637], [0.037, 7.984, 1.929], [4.446, 3.683, 10.434], [10.537, 3.38, 7.439], [8.699, 2.411, 5.893], [6.081, 5.388, 6.834], [2.302, 0.22, 3.157], [8.582, 1.421, 1.637], [3.857, 7.789, 8.093], [5.511, 9.955, 4.207], [7.484, 3.694, 2.529], [3.179, 7.856, 2.788], [0.183, 6.999, 9.085], [10.41, 0.929, 3.335], [2.019, 5.539, 4.06], [4.995, 1.679, 8.825], [8.688, 9.504, 2.724], [2.016, 4.3, 0.622], [1.559, 6.371, 7.033], [1.74, 2.752, 3.558]], "Si": [[7.554, 5.517, 7.449], [0.661, 7.587, 7.631], [8.564, 8.393, 6.922], [3.812, 8.975, 6.911], [8.99, 7.949, 2.258], [8.868, 0.522, 2.96], [3.815, 2.302, 9.776], [4.141, 7.485, 9.666], [7.275, 1.837, 5.331], [4.44, 6.873, 2.693], [9.643, 3.703, 6.17], [6.329, 9.7, 5.531], [1.354, 1.167, 4.039], [6.5, 8.077, 0.648], [7.22, 2.441, 1.563], [3.523, 4.859, 0.471], [8.541, 3.257, 9.517], [1.646, 4.064, 4.591]]}}, "run_times": ["a learned potential's quench at 7 K/ps in LAMMPS, 4 melts to a run, 4 runs (398 to 403 atoms): 2,760 to 3,183 s each on 4 vCPUs (AMD EPYC, Intel Xeon).", "a learned potential's quench of 6 small cells in LAMMPS (79 atoms): 180 s on 4 vCPUs (Intel Xeon).", "r²SCAN relaxation, 6 runs (79 atoms): 43 to 125 s each on 16 vCPUs (AMD EPYC, Intel Xeon).", "r²SCAN single point, 6 runs (79 atoms): 5 to 10 s each on 16 vCPUs (AMD EPYC, Intel Xeon).", "HSE06 single point, 6 runs (79 atoms): 12 to 37 s each on 16 vCPUs (AMD EPYC, Intel Xeon)."]}